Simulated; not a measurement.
{"series": "Adsorption of the compounds SiX4 on bare β-Si₃N₄(0001), beyond DFT", "what_changes": "the ligands", "about": "These values are gathered from the members' own records, and the series may have further members that aren't given here. A pair of members is compared in the methods that have both. The methods disagree on it if two put it in opposite orders, each by more than any stated margin, and it's otherwise too close to tell if one is within that margin. Signs are counted likewise. A percentage is null where the mean size is within the margin. Agreement between methods doesn't show that they're right.", "quantities": [{"quantity": "adsorption energy, in eV", "methods_and_checks": ["Plane-wave PAW DFT, with one adsorbate in a periodic slab's cell. A learned potential proposed the poses, r²SCAN+rVV10 relaxed the best, and the other functionals took its lowest structure, which they relaxed again on metals and left as it was elsewhere, so another form may be lower in them. Each value is for the lowest structure found in which the adsorbate stays whole, counted from the clean slab and the free adsorbate, and is negative for binding. A member that reacted in every start, or in effect in its lowest structure, is missing. Reactions weren't searched for and no barrier was calculated, so a member with no remark on a lower product may be only metastable too. Members can also differ in their cell, as each one's coverage shows, and unlike surfaces in their slab's thickness and in how fully they're ended. The methods beyond DFT are single points on r²SCAN+rVV10's structures. The RPA takes the whole slab and PBEsol's orbitals, and rSE adds renormalised single excitations. A CCSD(T)-corrected value is RPA+rSE's on the slab, or failing that r²SCAN+rVV10's, plus CCSD(T)'s difference from it on a capped cluster."], "members": [{"member": "SiH4", "note": "0.7 per nm²; H bonded to the surface's Si at 1.64 Å; counted from a metastable form of the clean slab; the search also met a lower product of a reaction, at -3.94 eV in r²SCAN+rVV10; in r²SCAN+rVV10 its class is unchecked against measurements; in CCSD(T) its class is unchecked against measurements", "CCSD(T)-corrected": -0.86, "RPA+rSE": -0.91, "RPA": -0.76, "r²SCAN+rVV10": -0.98, "rev-vdW-DF2": -0.9, "RPBE-D3": -0.84, "HSE06-D3": -1.09, "ωB97M-V": -0.97}, {"member": "SiCl4", "note": "0.7 per nm²; Si bonded to the surface's N at 1.72 Å; counted from a metastable form of the clean slab; the search also met a lower product of a reaction, at -3.32 eV in r²SCAN+rVV10; in r²SCAN+rVV10 its class is unchecked against measurements; in RPA+rSE its class is unchecked against measurements", "RPA+rSE": -2.72, "RPA": -2.51, "r²SCAN+rVV10": -2.9, "rev-vdW-DF2": -2.62, "RPBE-D3": -2.29, "HSE06-D3": -3.26, "ωB97M-V": -2.96}], "agreement": {"margin": 0.05, "all methods": {"on_each_member's_sign": {"agree": 2, "disagree": 0}, "on_each_pair's_order": {"agree": 1, "disagree": 0}}, "RPA against RPA+rSE": {"on_each_member's_sign": {"agree": 2, "disagree": 0}, "on_each_pair's_order": {"agree": 1, "disagree": 0}, "mean_difference": 0.18, "mean_absolute_difference_as_percent_of_the_mean_size": 9.9, "mean_absolute_difference_in_changes_between_members_as_percent_of_their_mean_size": 3.3}, "r²SCAN+rVV10 against RPA+rSE": {"on_each_member's_sign": {"agree": 2, "disagree": 0}, "on_each_pair's_order": {"agree": 1, "disagree": 0}, "mean_difference": -0.125, "mean_absolute_difference_as_percent_of_the_mean_size": 6.9, "mean_absolute_difference_in_changes_between_members_as_percent_of_their_mean_size": 6.1}, "rev-vdW-DF2 against RPA+rSE": {"on_each_member's_sign": {"agree": 2, "disagree": 0}, "on_each_pair's_order": {"agree": 1, "disagree": 0}, "mean_difference": 0.055, "mean_absolute_difference_as_percent_of_the_mean_size": 3.0, "mean_absolute_difference_in_changes_between_members_as_percent_of_their_mean_size": 5.0}, "RPBE-D3 against RPA+rSE": {"on_each_member's_sign": {"agree": 2, "disagree": 0}, "on_each_pair's_order": {"agree": 1, "disagree": 0}, "mean_difference": 0.25, "mean_absolute_difference_as_percent_of_the_mean_size": 13.8, "mean_absolute_difference_in_changes_between_members_as_percent_of_their_mean_size": 19.9}, "HSE06-D3 against RPA+rSE": {"on_each_member's_sign": {"agree": 2, "disagree": 0}, "on_each_pair's_order": {"agree": 1, "disagree": 0}, "mean_difference": -0.36, "mean_absolute_difference_as_percent_of_the_mean_size": 19.8, "mean_absolute_difference_in_changes_between_members_as_percent_of_their_mean_size": 19.9}, "ωB97M-V against RPA+rSE": {"on_each_member's_sign": {"agree": 2, "disagree": 0}, "on_each_pair's_order": {"agree": 1, "disagree": 0}, "mean_difference": -0.15, "mean_absolute_difference_as_percent_of_the_mean_size": 8.3, "mean_absolute_difference_in_changes_between_members_as_percent_of_their_mean_size": 9.9}}}]}